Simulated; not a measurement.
{"material": "P-3m1 CaMg₂As₂(0001) on I4/mmm Bi₂O₂Se(103)", "family": "junctions of semiconductors and insulators", "design": {"substrate": "Bi2O2Se", "film": "CaMg2As2", "fit": 1}, "method": "One abrupt interface between two stoichiometric slabs in vacuum, at 0 K, with the film strained to the substrate. Indices are on the axes of each space group's standard setting. Each crystal was relaxed beforehand in r²SCAN+rVV10 in VASP. The learned potential PET-MAD ranked its faces and endings, and with D3 chose the arrangement, and but for magnetic metals and some other magnets set the film's thinning and inner displacements and each slab's far face, which DFT holds as they are. r²SCAN+rVV10 in our DFT code (PAW, 480 eV, dipole correction) relaxed up to 6 Å on each side of the interface, and the same atoms of each slab alone, for up to three pairs of endings. The values are those of the pair with the highest work of separation less the cost of its two cuts, which is the potential's less what the bare slabs gain in DFT. Band edges are those of the unstrained bulk crystals in HSE06, plus any spin–orbit shift, lined up by the atoms' potentials in each slab's middle, and followed to the interface along any field there. The spin–orbit shifts of Bi₂O₂Se are HSE06's own, on that build. They're how far the whole zone's edges move, against the mean potential, when the coupling is turned on. The spin–orbit shifts of CaMg₂As₂ are from r²SCAN in VASP.", "check_against_measurements": {"summary": "The valence offsets were compared with published measurements on 103 pairs, whatever face was measured, and the conduction offsets on 40, many of them derived from measured gaps. They were 0.91 and 0.93 eV off (root mean square). Half of the valence offsets were within 0.38 eV, but 19 missed by over 1 eV, and the worst by 3.9 eV. Sorted afterwards, those with a face that is said to be made neutral by a partly filled plane, or with a warning of a field, did no better than predicting no change, and those with a gap of over 6 eV were about 1.2 eV off. The work and the dipole are unchecked. About a fifth of the library was added after this comparison: most of its magnets, ordered alloys and semimetals, every crystal of over 24 atoms, and those with Pr, Nd or a noble gas.", "properties": {"valence offset": {"bar": "missed, with a mean error in a change of 0.92 eV, against a bar of 0.35 and 1.76 for predicting no change", "least_change_taken_as_resolved": "0.95 eV"}, "conduction offset": {"bar": "missed, with a mean error in a change of 0.70 eV, against a bar of 0.35 and 1.42 for predicting no change", "least_change_taken_as_resolved": "0.95 eV"}}}, "known_limit": "Our DFT code often warns that a k-mesh, which is shifted off Γ, lacks the crystal's symmetry. For 107 bulk crystals with that warning, the HSE06 gaps were within 0.1 eV of VASP's. Its effect on the slabs is untested.", "warnings": ["Nothing tests how far the two crystals would react in time, or whether this interface could be grown. Other faces, endings or oxygen contents can give very different values."], "caution": "Some of these results are doubtful; see the notes after them.", "substrate": {"formula": "Bi2O2Se", "space_group": "I4/mmm", "lattice_lengths_A": [3.884, 3.884, 12.224], "face": "(103)", "cells_in_the_ending": 1, "outer_planes_before_relaxing": "O, BiSe at 0.6 Å, Bi at 0.9 Å, O at 1.4 Å", "on_the_relaxed_bare_face": "each element's outermost atom lies at a depth of 0.0 Å for O, 0.6 Å for Bi and 0.8 Å for Se", "hse06_gap_eV": 0.86, "r2scan_rvv10_gap_without_spin_orbit_coupling_eV": 0.85, "spin_orbit_coupling_included": true, "bare_ionisation_energy_eV": 5.47, "bare_electron_affinity_eV": 4.61}, "film": {"formula": "CaMg2As2", "space_group": "P-3m1", "lattice_lengths_A": [4.335, 4.335, 7.099], "face": "(0001)", "cells_in_the_ending": 1, "outer_planes_before_relaxing": "Mg, As at 0.8 Å, Ca at 2.6 Å", "on_the_relaxed_bare_face": "each element's outermost atom lies at a depth of 0.0 Å for Mg, 0.6 Å for As and 2.4 Å for Ca", "note": "The lattice lengths are the unstrained crystal's, and the bare levels the strained film's.", "hse06_gap_eV": 1.84, "r2scan_rvv10_gap_without_spin_orbit_coupling_eV": 1.64, "spin_orbit_coupling_included": true, "bare_ionisation_energy_eV": 3.98, "bare_electron_affinity_eV": 2.14}, "fit": "6 cells of CaMg₂As₂(0001) on 3 of Bi₂O₂Se(103), with [1-210] along [3-1-1], in 98.4 Å² and 210 atoms; the film is strained by +2.4% and −1.6% in the plane and −0.1% along its normal", "values": {"valence_offset_eV": null, "conduction_offset_eV": null, "work_of_separation_J_per_m2": 1.08, "shortest_distance_across_A": 1.96, "interface_dipole_eV": null, "alignment": null}, "standard_errors": {"valence_offset_eV": null, "conduction_offset_eV": null, "interface_dipole_eV": null}, "definitions": {"valence_offset_eV": "The film's valence edge less the substrate's.", "conduction_offset_eV": "The film's conduction edge less the substrate's.", "work_of_separation_J_per_m2": "The energy to part the interface into two relaxed slabs, with the film still strained.", "shortest_distance_across_A": "The shortest distance between an atom of the substrate and one of the film.", "interface_dipole_eV": "How far joining raises the film's levels against the substrate's, from where a common vacuum level puts them.", "standard_errors": "Rough allowances for tied endings, a field in a slab, charge in r²SCAN's bands or a semimetal's gap on the k-mesh. They aren't statistical, and leave out the method's own error."}, "search": ["the learned potential PET-MAD, with D3's dispersion, relaxed 32 placings, and has a work of separation of 1.11 J/m² for this one", "Bi₂O₂Se ends, before relaxing and in one cell of its face, in O, BiSe at 0.6 Å, Bi at 0.9 Å, O at 1.4 Å", "CaMg₂As₂ ends, before relaxing and in one cell of its face, in Mg, As at 0.8 Å, Ca at 2.6 Å"], "other_endings": [], "bonding": "shortest distance across 1.96 Å (Mg–O, the film's atom first); contacts within 1.17 times their covalent radii and 0.7 Å of both atoms' shortest: Mg–O 3.0 per nm² at 1.96–2.00 Å, Mg–Se 2.0 per nm² at 2.67–2.68 Å, As–Bi 2.0 per nm² at 2.92–3.11 Å, Mg–Bi 1.0 per nm² at 3.18 Å", "structure": {"cell_A": [[1.942, 8.444, 0.0], [-11.653, 0.0, 0.0], [0.0, 0.0, 56.0]], "symbols": "O Bi Se Bi O O Bi Se Bi O O Bi Se Bi O O Bi Se Bi O O Bi Se Bi O O Bi Se Bi O O Bi Se Bi O O Bi Se Bi O O Bi Se Bi O O Bi Se Bi O O Bi Se Bi O O Bi Se Bi O O Bi Se Bi O O Bi Se Bi O O Bi Se Bi O O Bi Se Bi O O Bi Se Bi O O Bi Se Bi O O Bi Se Bi O O Bi Se Bi O O Bi Se Bi O O Bi Se Bi O O Bi Se Bi O O Bi Se Bi O Mg As Ca As Mg Mg As Ca As Mg Mg As Ca As Mg Mg As Ca As Mg Mg As Ca As Mg Mg As Ca As Mg Mg As Ca As Mg Mg As Ca As Mg Mg As Ca As Mg Mg As Ca As Mg Mg As Ca As Mg Mg As Ca As Mg Mg As Ca As Mg Mg As Ca As Mg Mg As Ca As Mg Mg As Ca As Mg Mg As Ca As Mg Mg As Ca As Mg", "substrate_atoms": 120, "positions_from_the_learned_potential_A": [[-5.86, 6.69, 6.96], [-5.85, 4.45, 7.49], [-7.78, 1.99, 7.75], [-7.85, 7.52, 7.79], [-7.79, 5.38, 8.3], [-5.84, 4.14, 9.68], [-5.83, 1.85, 10.09], [-5.8, 7.63, 10.32], [-7.78, 4.98, 10.64], [-7.78, 2.8, 11.1], [-5.83, 1.41, 12.47], [-7.77, 7.6, 13.0], [-5.83, 4.96, 13.17], [-7.77, 2.32, 13.34], [-7.77, 0.07, 13.87], [-7.77, 7.17, 15.28], [-7.77, 4.92, 15.81], [-5.83, 2.28, 15.98], [-5.83, 8.08, 16.15], [-5.83, 5.83, 16.68], [-7.77, 4.49, 18.09], [-7.77, 2.24, 18.63], [-7.77, 8.04, 18.79], [-5.83, 5.4, 18.96], [-5.83, 3.15, 19.5], [-7.77, 1.81, 20.9], [-5.83, 8.0, 21.44], [-7.77, 5.36, 21.6], [-5.83, 2.72, 21.77], [-5.83, 0.47, 22.31], [-5.81, 7.55, 23.72], [-5.77, 5.24, 24.37], [-7.8, 2.66, 24.42], [-5.84, 0.11, 24.54], [-7.78, 6.14, 25.08], [-5.79, 4.88, 26.71], [-5.57, 2.84, 27.61], [-5.94, 8.23, 27.28], [-7.91, 5.74, 27.4], [-7.9, 3.46, 27.97], [-1.97, 6.69, 6.96], [-1.97, 4.45, 7.49], [-3.9, 1.99, 7.75], [-3.96, 7.52, 7.79], [-3.9, 5.38, 8.3], [-1.95, 4.14, 9.68], [-1.95, 1.85, 10.09], [-1.92, 7.63, 10.32], [-3.9, 4.98, 10.64], [-3.89, 2.8, 11.1], [-1.94, 1.41, 12.47], [-3.88, 7.6, 13.0], [-1.94, 4.96, 13.17], [-3.88, 2.32, 13.34], [-3.88, 0.07, 13.87], [-3.88, 7.17, 15.28], [-3.88, 4.92, 15.81], [-1.94, 2.28, 15.98], [-1.94, 8.08, 16.15], [-1.94, 5.83, 16.68], [-3.88, 4.49, 18.09], [-3.88, 2.24, 18.63], [-3.88, 8.04, 18.79], [-1.94, 5.4, 18.96], [-1.94, 3.15, 19.5], [-3.88, 1.81, 20.9], [-1.94, 8.0, 21.44], [-3.88, 5.36, 21.6], [-1.94, 2.72, 21.77], [-1.94, 0.47, 22.31], [-1.96, 7.62, 23.72], [-1.97, 5.38, 24.21], [-3.89, 2.69, 24.44], [-1.87, 0.09, 24.56], [-3.87, 6.27, 25.13], [-1.73, 4.88, 26.42], [-1.87, 2.79, 26.88], [-1.94, 8.31, 27.23], [-3.98, 6.29, 27.46], [-3.51, 3.67, 28.09], [-9.74, 6.69, 6.96], [-9.73, 4.45, 7.49], [-0.01, 1.99, 7.75], [-0.08, 7.52, 7.79], [-0.02, 5.38, 8.3], [-9.72, 4.14, 9.68], [-9.72, 1.85, 10.09], [-9.69, 7.63, 10.32], [-0.01, 4.98, 10.64], [-0.01, 2.8, 11.1], [-9.71, 1.41, 12.47], [-0.0, 7.6, 13.0], [-9.71, 4.96, 13.17], [-0.0, 2.32, 13.34], [-0.0, 0.07, 13.87], [-0.0, 7.17, 15.28], [-0.0, 4.92, 15.81], [-9.71, 2.28, 15.98], [-9.71, 8.08, 16.15], [-9.71, 5.83, 16.68], [-0.0, 4.49, 18.09], [-0.0, 2.24, 18.63], [-0.0, 8.04, 18.79], [-9.71, 5.4, 18.96], [-9.71, 3.15, 19.5], [-0.0, 1.81, 20.9], [-9.71, 8.0, 21.44], [0.0, 5.36, 21.6], [-9.71, 2.72, 21.77], [-9.71, 0.47, 22.31], [-9.7, 7.55, 23.67], [-9.66, 5.29, 24.14], [0.02, 2.62, 24.43], [-7.75, 8.4, 24.58], [0.02, 6.3, 25.07], [-9.84, 4.77, 26.49], [-9.72, 2.62, 26.91], [-9.73, 8.15, 27.12], [0.01, 6.06, 27.24], [0.02, 2.99, 28.01], [-1.95, 0.03, 49.04], [-4.43, 0.47, 48.43], [-2.7, 2.38, 46.6], [-1.94, 0.04, 44.85], [-4.43, 0.48, 44.04], [-1.95, 0.04, 42.14], [-4.43, 0.48, 41.32], [-2.7, 2.37, 39.54], [-1.95, 0.04, 37.77], [-4.43, 0.48, 36.95], [-1.95, 0.04, 35.05], [-4.44, 0.5, 34.23], [-2.62, 2.34, 32.53], [-1.89, 0.15, 30.78], [-4.3, 0.3, 29.85], [-4.22, 7.07, 49.04], [-6.7, 7.51, 48.43], [-6.91, 0.97, 46.6], [-4.21, 7.07, 44.85], [-6.69, 7.52, 44.04], [-4.21, 7.08, 42.14], [-6.69, 7.52, 41.32], [-6.91, 0.96, 39.54], [-4.21, 7.08, 37.77], [-6.69, 7.52, 36.95], [-4.21, 7.08, 35.05], [-6.68, 7.51, 34.24], [-6.95, 0.93, 32.43], [-4.16, 6.89, 30.6], [-6.57, 7.77, 29.83], [-8.43, 5.66, 49.04], [0.75, 6.1, 48.43], [-9.17, 8.01, 46.6], [-8.42, 5.67, 44.85], [0.75, 6.11, 44.04], [-8.42, 5.67, 42.14], [0.75, 6.11, 41.32], [-9.17, 8.0, 39.54], [-8.42, 5.67, 37.77], [0.75, 6.11, 36.95], [-8.42, 5.67, 35.05], [0.76, 6.12, 34.25], [-9.14, 8.08, 32.46], [-8.34, 5.79, 30.6], [0.76, 6.18, 30.35], [-0.98, 4.25, 49.04], [-3.46, 4.69, 48.43], [-1.73, 6.6, 46.6], [-0.97, 4.26, 44.85], [-3.46, 4.7, 44.04], [-0.97, 4.26, 42.14], [-3.46, 4.71, 41.32], [-1.73, 6.59, 39.54], [-0.97, 4.26, 37.77], [-3.46, 4.7, 36.95], [-0.97, 4.26, 35.05], [-3.48, 4.7, 34.24], [-1.77, 6.6, 32.51], [-0.94, 4.29, 30.94], [-3.33, 4.36, 29.93], [-5.19, 2.85, 49.04], [-7.67, 3.29, 48.43], [-5.93, 5.19, 46.6], [-5.18, 2.85, 44.85], [-7.66, 3.29, 44.04], [-5.18, 2.86, 42.14], [-7.66, 3.3, 41.32], [-5.94, 5.19, 39.54], [-5.18, 2.85, 37.77], [-7.66, 3.29, 36.95], [-5.18, 2.86, 35.05], [-7.65, 3.3, 34.23], [-5.94, 5.19, 32.37], [-5.36, 2.7, 30.52], [-7.9, 3.31, 29.93], [-9.4, 1.44, 49.04], [-0.22, 1.88, 48.43], [-10.14, 3.78, 46.6], [-9.39, 1.44, 44.85], [-0.22, 1.89, 44.04], [-9.39, 1.45, 42.14], [-0.22, 1.89, 41.32], [-10.15, 3.78, 39.54], [-9.39, 1.45, 37.77], [-0.22, 1.89, 36.95], [-9.39, 1.45, 35.05], [-0.22, 1.89, 34.3], [-10.16, 3.74, 32.56], [-9.45, 1.48, 30.84], [-0.13, 2.04, 29.75]], "relaxed_positions_A": [[-5.86, 6.69, 6.96], [-5.85, 4.45, 7.49], [-7.78, 1.99, 7.75], [-7.85, 7.52, 7.79], [-7.79, 5.38, 8.3], [-5.84, 4.14, 9.68], [-5.83, 1.85, 10.09], [-5.8, 7.63, 10.32], [-7.78, 4.98, 10.64], [-7.78, 2.8, 11.1], [-5.83, 1.41, 12.47], [-7.77, 7.6, 13.0], [-5.83, 4.96, 13.17], [-7.77, 2.32, 13.34], [-7.77, 0.07, 13.87], [-7.77, 7.17, 15.28], [-7.77, 4.92, 15.81], [-5.83, 2.28, 15.98], [-5.83, 8.08, 16.15], [-5.83, 5.83, 16.68], [-7.77, 4.49, 18.09], [-7.77, 2.24, 18.63], [-7.77, 8.04, 18.79], [-5.83, 5.4, 18.96], [-5.83, 3.15, 19.5], [-7.77, 1.81, 20.9], [-5.83, 8.0, 21.44], [-7.77, 5.36, 21.6], [-5.83, 2.72, 21.77], [-5.83, 0.47, 22.31], [-5.81, 7.55, 23.71], [-5.79, 5.28, 24.39], [-7.8, 2.66, 24.42], [-5.84, 0.12, 24.55], [-7.78, 6.17, 25.06], [-5.78, 4.9, 26.74], [-5.62, 2.85, 27.61], [-5.92, 8.22, 27.27], [-7.92, 5.8, 27.47], [-7.87, 3.46, 28.0], [-1.97, 6.69, 6.96], [-1.97, 4.45, 7.49], [-3.9, 1.99, 7.75], [-3.96, 7.52, 7.79], [-3.9, 5.38, 8.3], [-1.95, 4.14, 9.68], [-1.95, 1.85, 10.09], [-1.92, 7.63, 10.32], [-3.9, 4.98, 10.64], [-3.89, 2.8, 11.1], [-1.94, 1.41, 12.47], [-3.88, 7.6, 13.0], [-1.94, 4.96, 13.17], [-3.88, 2.32, 13.34], [-3.88, 0.07, 13.87], [-3.88, 7.17, 15.28], [-3.88, 4.92, 15.81], [-1.94, 2.28, 15.98], [-1.94, 8.08, 16.15], [-1.94, 5.83, 16.68], [-3.88, 4.49, 18.09], [-3.88, 2.24, 18.63], [-3.88, 8.04, 18.79], [-1.94, 5.4, 18.96], [-1.94, 3.15, 19.5], [-3.88, 1.81, 20.9], [-1.94, 8.0, 21.44], [-3.88, 5.36, 21.6], [-1.94, 2.72, 21.77], [-1.94, 0.47, 22.31], [-1.95, 7.62, 23.71], [-1.97, 5.4, 24.23], [-3.88, 2.68, 24.42], [-1.88, 0.11, 24.55], [-3.87, 6.28, 25.12], [-1.75, 4.91, 26.44], [-1.89, 2.83, 26.91], [-1.95, 8.33, 27.21], [-3.97, 6.24, 27.47], [-3.55, 3.7, 28.1], [-9.74, 6.69, 6.96], [-9.73, 4.45, 7.49], [-0.01, 1.99, 7.75], [-0.08, 7.52, 7.79], [-0.02, 5.38, 8.3], [-9.72, 4.14, 9.68], [-9.72, 1.85, 10.09], [-9.69, 7.63, 10.32], [-0.01, 4.98, 10.64], [-0.01, 2.8, 11.1], [-9.71, 1.41, 12.47], [0.0, 7.6, 13.0], [-9.71, 4.96, 13.17], [0.0, 2.32, 13.34], [0.0, 0.07, 13.87], [0.0, 7.17, 15.28], [0.0, 4.92, 15.81], [-9.71, 2.28, 15.98], [-9.71, 8.08, 16.15], [-9.71, 5.83, 16.68], [0.0, 4.49, 18.09], [0.0, 2.24, 18.63], [0.0, 8.04, 18.79], [-9.71, 5.4, 18.96], [-9.71, 3.15, 19.5], [0.0, 1.81, 20.9], [-9.71, 8.0, 21.44], [0.0, 5.36, 21.6], [-9.71, 2.72, 21.77], [-9.71, 0.47, 22.31], [-9.71, 7.56, 23.67], [-9.68, 5.32, 24.21], [0.02, 2.63, 24.44], [-7.75, 8.41, 24.58], [0.01, 6.31, 25.09], [-9.84, 4.79, 26.54], [-9.74, 2.65, 26.97], [-9.7, 8.17, 27.1], [-0.01, 6.11, 27.29], [0.01, 3.01, 28.03], [-1.97, 0.04, 49.09], [-4.45, 0.48, 48.48], [-2.71, 2.38, 46.65], [-1.96, 0.04, 44.9], [-4.44, 0.48, 44.08], [-1.96, 0.05, 42.19], [-4.44, 0.49, 41.37], [-2.72, 2.38, 39.59], [-1.96, 0.04, 37.81], [-4.44, 0.48, 36.99], [-1.96, 0.05, 35.1], [-4.46, 0.5, 34.26], [-2.63, 2.34, 32.56], [-1.9, 0.14, 30.78], [-4.3, 0.28, 29.84], [-4.23, 7.07, 49.09], [-6.71, 7.51, 48.48], [-6.92, 0.97, 46.65], [-4.23, 7.08, 44.9], [-6.71, 7.52, 44.08], [-4.23, 7.08, 42.19], [-6.71, 7.52, 41.37], [-6.92, 0.97, 39.59], [-4.23, 7.08, 37.81], [-6.71, 7.52, 36.99], [-4.23, 7.08, 35.1], [-6.7, 7.51, 34.26], [-6.97, 0.93, 32.48], [-4.17, 6.88, 30.58], [-6.55, 7.8, 29.83], [-8.44, 5.67, 49.09], [0.73, 6.1, 48.48], [-9.19, 8.01, 46.65], [-8.43, 5.67, 44.9], [0.74, 6.11, 44.08], [-8.44, 5.68, 42.19], [0.74, 6.12, 41.37], [-9.19, 8.01, 39.59], [-8.43, 5.67, 37.81], [0.74, 6.11, 36.99], [-8.44, 5.68, 35.1], [0.75, 6.12, 34.28], [-9.15, 8.1, 32.49], [-8.34, 5.83, 30.56], [0.74, 6.18, 30.37], [-1.0, 4.26, 49.09], [-3.48, 4.7, 48.48], [-1.74, 6.6, 46.65], [-0.99, 4.26, 44.9], [-3.47, 4.7, 44.08], [-0.99, 4.27, 42.19], [-3.47, 4.71, 41.37], [-1.74, 6.6, 39.59], [-0.99, 4.26, 37.81], [-3.47, 4.7, 36.99], [-0.99, 4.27, 35.1], [-3.49, 4.7, 34.27], [-1.78, 6.6, 32.54], [-0.96, 4.29, 30.92], [-3.36, 4.35, 29.96], [-5.2, 2.85, 49.09], [-7.68, 3.29, 48.48], [-5.95, 5.2, 46.65], [-5.2, 2.85, 44.9], [-7.68, 3.3, 44.08], [-5.2, 2.86, 42.19], [-7.68, 3.3, 41.37], [-5.95, 5.19, 39.59], [-5.2, 2.86, 37.81], [-7.68, 3.3, 36.99], [-5.2, 2.86, 35.1], [-7.67, 3.3, 34.26], [-5.95, 5.19, 32.41], [-5.37, 2.68, 30.52], [-7.9, 3.32, 29.96], [-9.41, 1.44, 49.09], [-0.24, 1.88, 48.48], [-10.16, 3.79, 46.65], [-9.4, 1.45, 44.9], [-0.23, 1.89, 44.08], [-9.41, 1.45, 42.19], [-0.23, 1.9, 41.37], [-10.16, 3.78, 39.59], [-9.41, 1.45, 37.81], [-0.23, 1.89, 36.99], [-9.41, 1.45, 35.1], [-0.23, 1.89, 34.33], [-10.2, 3.73, 32.59], [-9.45, 1.5, 30.82], [-0.15, 2.03, 29.77]], "largest_force_eV_per_A": 0.019}, "notes_on_the_results": {"warnings": ["The comparison with measurements had no search of the whole zone, and took every spin–orbit shift from r²SCAN, so it doesn't test how the edges of Bi₂O₂Se are found here."], "why_null": "Values of valence_offset_eV, conduction_offset_eV, interface_dipole_eV and alignment that aren't known to be sound are left out."}, "run_times": ["structure search with the learned potential PET-MAD and D3 (210 atoms): 405 s on 16 vCPUs (AMD EPYC).", "r²SCAN+rVV10 potentials and edges of a bulk crystal in our DFT code, 2 runs (5 atoms): 5 to 8 s each on 16 vCPUs (AMD EPYC).", "HSE06 band edges of a bulk crystal in our DFT code, 2 runs (5 atoms): 6 to 8 s each on 16 vCPUs (AMD EPYC).", "r²SCAN+rVV10 relaxation of a slab in our DFT code, 3 runs (90 to 210 atoms): 74 to 1,230 s each on 16 vCPUs (Intel Xeon).", "r²SCAN+rVV10 single point of a slab in our DFT code, 3 runs (90 to 210 atoms): 113 to 403 s each on 16 vCPUs (AMD EPYC, Intel Xeon).", "HSE06 band edges of Bi₂O₂Se, at listed points and over the zone, in our DFT code (5 atoms): 14 s on 16 vCPUs (AMD EPYC).", "HSE06 band edges of Bi₂O₂Se over the zone, without and with spin–orbit coupling, each started from r²SCAN, in our DFT code (5 atoms): 34 s on 16 vCPUs (Intel Xeon).", "HSE06 band edges of CaMg₂As₂, at listed points and over the zone, in our DFT code (5 atoms): 11 s on 16 vCPUs (AMD EPYC)."]}